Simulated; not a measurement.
{"formula": "RaSbO2Br", "space_group": "Cmcm", "property": "orbital make-up of the electronic states", "method": {"name": "r²SCAN, with Löwdin's projections of the states", "program": "our DFT code", "known_error": "In our tests on 61 crystals, our DFT code and VASP agreed within 0.05 eV on a centre and 1 point on a share nine times in ten, but another choice of orbitals often changes a share by 10 to 60% of itself, and typically moves a centre by 0.1 eV, or by 0.3 for an early metal's d and 0.7 for a metal's p."}, "notes": ["Our DFT code projects the states on free atoms' orbitals, made orthogonal by Löwdin's method, and our own script averages over energy, so counts and shares are approximate.", "A shell's centre is the mean energy of the middle 80% of its filled states, over all its element's atoms, and its marks are the means around their 10% and 90% points. Its count includes its share of the bonds, so a formally empty shell has one too.", "What a shell has below the lowest energy that is counted, as in the 2s bands of N, O and F, is left out, so its count can be short.", "Energies are from the valence-band top, and states are counted down to −12 eV, or −17 for Sb 5s. A shell may have gaps between its marks, so its centre is a mean and needn't be a level. Weight in a distant band can pull a mark far out, and the centre too.", "The shares of the highest filled and the lowest empty state are means over any states that are degenerate with them. Those within 0.3 eV can differ, since a flatter band nearby can outweigh that state.", "The rest of the states lies in shells that aren't named, such as most elements' outer s, or in no orbital, as between the atoms. Most metals' empty p shells aren't projected on, so their neighbours' counts and shares take in part of that weight.", "The empty d shell of Ra is projected on for the shares, and not for the counts.", "The d shell of Ra is wide enough to take in part of the neighbours' states, so its weight in the filled states can be too high.", "These states are calculated without spin–orbit coupling, which would split Br 4p and Sb 5p.", "The remaining notes are on the crystal's structure and ground state.", "Nearly all the compounds of Ra from which the hull is built are copies of like elements' compounds, so a missing competing phase is likelier than usual.", "The gap in r²SCAN is typically 20 to 30% too narrow, by our tests."], "values": {"filled_shells": {"Sb 5s": {"electrons_per_atom": 1.5, "centre_eV": -6.52, "lower_mark_eV": -9.4, "upper_mark_eV": -0.5}, "Sb 5p": {"electrons_per_atom": 1.6, "centre_eV": -3.47, "lower_mark_eV": -5.3, "upper_mark_eV": -0.5}, "O 2p": {"electrons_per_atom": 5.1, "centre_eV": -3.03, "lower_mark_eV": -6.4, "upper_mark_eV": -1.4}, "Br 4p": {"electrons_per_atom": 5.8, "centre_eV": -2.22, "lower_mark_eV": -3.1, "upper_mark_eV": -1.6}}, "shares_within_0.3_eV_of_the_valence_band_top_percent": {"O 2p": 48, "Sb 5p": 20, "Sb 5s": 19, "Br 4p": 6, "Ra 6d": 2, "the rest": 4}, "shares_within_0.3_eV_of_the_conduction_band_bottom_percent": {"Sb 5p": 57, "Ra 6d": 8, "Br 4p": 4, "O 2p": 2, "the rest": 29}, "shares_of_the_highest_filled_state_percent": {"O 2p": 50, "Sb 5s": 19, "Sb 5p": 18, "Br 4p": 6, "Ra 6d": 2, "the rest": 4}, "shares_of_the_lowest_empty_state_percent": {"Sb 5p": 57, "Ra 6d": 6, "Br 4p": 4, "the rest": 34}}, "structure": {"cell": {"a": 6.065, "b": 14.055, "c": 5.615}, "sites": [["Ra", "4c", 0, 0.1209, 0.25], ["Sb", "4c", 0, 0.4372, 0.25], ["O", "8e", 0.2895, 0, 0], ["Br", "4c", 0, 0.7474, 0.25]], "relaxed_in": "r²SCAN", "starting_structure": "a guess, made by putting other elements into another crystal's structure, with its cell estimated from like compounds, by learned potentials and a fit to DFT's volumes"}, "ground_state": {"method": "r²SCAN", "program": "our DFT code", "energy_above_hull_meV_per_atom": 0, "magnetic_order": "none"}, "run_times": {"this_property": ["Our DFT code, r²SCAN single point with density of states, 2 runs (10 atoms, 5×5×5 k-mesh, 10×10×10 k-mesh for the density of states): 30 to 36 s each on 16 vCPUs (Intel Xeon).", "Of these, the runs added for the analysis of the shells (methods run: r²SCAN) used 8.0 vCPU-minutes.", "Of these, the runs added for the analysis of the band edges (methods run: r²SCAN) used 9.6 vCPU-minutes.", "A calculation may also rest on runs that weren't added for it."]}}